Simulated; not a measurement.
{"formula": "Ir3Ga4", "space_group": "R-3m", "property": "Bader charges", "method": {"name": "r²SCAN, with Bader's analysis of the density", "program": "our DFT code", "known_error": "In our tests on over 100 crystals, our DFT code's and VASP's mean charges of an element differed by 0.01 e in the median, and by about 0.3 e at most, in perchlorates, where our DFT code's match a calculation with all the electrons."}, "notes": ["Sites are numbered by element in the order of the structure's list, and are given only where an element's atoms differ by 0.05 e or more.", "A Bader charge is not an oxidation state: in a salt it's usually smaller, and in an alloy it also counts how the atoms share the space.", "Our own script averages the atoms' charges, and gives any maximum of the density on a bond between two like atoms of a non-metal or metalloid to those atoms.", "Electrons between the atoms, as in an electride, count as an atom's unless the density has a maximum there.", "The values leave out spin–orbit coupling."], "structure": {"cell": {"a": 4.238, "c": 20.368}, "sites": [["Ir", "3a", 0, 0, 0], ["Ir", "6c", 0, 0, 0.2533], ["Ga", "6c", 0, 0, 0.1304], ["Ga", "6c", 0, 0, 0.3843]], "relaxed_in": "r²SCAN", "starting_structure": "a guess, made by putting other elements into a known structure and scaling its cell"}, "values": {"mean_charges_e": {"Ir": -1.03, "Ga": 0.78}, "charges_of_unlike_sites_e": {"Ir1": -0.71, "Ir2": -1.2}, "mean_basin_volumes_Å3": {"Ir": 19.4, "Ga": 11.8}}, "ground_state": {"method": "r²SCAN", "program": "our DFT code", "energy_above_hull_meV_per_atom": 42, "magnetic_order": "none"}, "run_times": {"this_property": ["Our DFT code, r²SCAN single point with Bader charges (7 atoms, 864 k-points): 22 s on 4 vCPUs (AMD EPYC)."]}}